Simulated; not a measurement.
{"series": "Wet etching of Si(GeH₃)(OH)₂–GeH₃ by OH⁻", "what_changes": "the number of explicit waters", "about": "These values are gathered from the members' own records, and the series may have further members that aren't given here. A pair of members is compared in the methods that have both. The methods disagree on it if two put it in opposite orders, each by more than any stated margin, and it's otherwise too close to tell if one is within that margin. Signs are counted likewise. A percentage is null where the mean size is within the margin. Agreement between methods doesn't show that they're right.", "quantities": [{"quantity": "the free-energy barrier at 25 °C, in kJ/mol, as the largest rise from the separate reactants, their complex or an intermediate", "methods_and_checks": ["Each cluster is a free molecule, whose name gives the bond that breaks after a dash, or as atoms 1 and 2 of its SMILES, and one step's rate isn't a film's etch rate. The functionals' values are def2-TZVPD single points by PySCF 2.15.1, in SMD water unless another continuum is named, on B3LYP-D4's structures, which a learned potential proposed, and with B3LYP-D4's vibrations. Any CCSD(T) is Psi4 1.11's DLPNO, with MP2's correction to the basis limit and ωB97M-V's solvation. The separate reactants are the cluster alone, and the etchant with its waters, each at 1 mol/L but for water, which is pure. Every method's barrier is along the path whose top is the lowest found by ωB97M-V, though it may start from a minimum beside that path, and every method's highest free energy is on that same path, which needn't be the lowest by the other methods. These calculations missed their check against measurements. ωB97M-V's barriers are 13 kJ/mol (17%) off on average for molecules in water, and order 49 of 53 clearly different pairs rightly, but its differences are about as far off as the measured ones are large. Against films' etch rates it's 27 kJ/mol (30%) off for Si, Ge and their compounds, and 44 (54%) too low for metals' oxides. It orders only 24 of 35 clear pairs of films rightly, and wrongly makes nitride faster than silica in dilute HF, and Ge slower than Si in H₂O₂.", {"for": ["no further water molecules", "1 further water molecule"], "about": "The continuum alone hydrates a small ion too weakly, so with few waters the separate reactants lie too high, by tens of kJ/mol where there are none, and the levels above them are too low. The barrier can still be much higher, with so little water to carry a proton or hydrate the group that leaves."}, "Water's own path also runs in such a bath, so a barrier above water's doesn't mean that this etchant slows the step."], "members": [{"member": "no further water molecules", "note": "Associative.", "ωB97M-V": 54.6, "PBE0-D3(BJ)": 60.5, "r²SCAN-D4": 58.9, "LC-ωPBE-D3(BJ)": 57.9, "CCSD(T)": 61.8, "ωB97M-V in C-PCM": 49.2}, {"member": "1 further water molecule", "note": "Associative.", "ωB97M-V": 51.7, "PBE0-D3(BJ)": 57.3, "r²SCAN-D4": 54.9, "LC-ωPBE-D3(BJ)": 52.0, "ωB97M-V in C-PCM": 50.7}, {"member": "2 further water molecules", "note": "Associative.", "ωB97M-V": 51.9, "PBE0-D3(BJ)": 58.6, "r²SCAN-D4": 55.7, "LC-ωPBE-D3(BJ)": 53.5, "ωB97M-V in C-PCM": 50.2}, {"member": "3 further water molecules", "note": "Associative.", "ωB97M-V": 49.2, "PBE0-D3(BJ)": 56.4, "r²SCAN-D4": 52.0, "LC-ωPBE-D3(BJ)": 52.6, "CCSD(T)": 55.8, "ωB97M-V in C-PCM": 44.4}, {"member": "4 further water molecules", "note": "Associative.", "ωB97M-V": 56.5, "PBE0-D3(BJ)": 62.1, "r²SCAN-D4": 57.3, "LC-ωPBE-D3(BJ)": 61.2, "ωB97M-V in C-PCM": 50.1}, {"member": "6 further water molecules", "note": "Associative.", "ωB97M-V": 57.6, "PBE0-D3(BJ)": 62.8, "r²SCAN-D4": 59.5, "LC-ωPBE-D3(BJ)": 56.6, "ωB97M-V in C-PCM": 60.6}], "agreement": {"margin": 4.0, "all methods": {"on_each_member's_sign": {"agree": 6, "disagree": 0}, "on_each_pair's_order": {"agree": 3, "disagree": 1, "too_close_to_tell": 11}}, "PBE0-D3(BJ) against ωB97M-V": {"on_each_member's_sign": {"agree": 6, "disagree": 0}, "on_each_pair's_order": {"agree": 6, "disagree": 0, "too_close_to_tell": 9}, "mean_difference": 6.03, "mean_absolute_difference_as_percent_of_the_mean_size": 11.3, "mean_absolute_difference_in_changes_between_members_as_percent_of_their_mean_size": null}, "r²SCAN-D4 against ωB97M-V": {"on_each_member's_sign": {"agree": 6, "disagree": 0}, "on_each_pair's_order": {"agree": 4, "disagree": 0, "too_close_to_tell": 11}, "mean_difference": 2.8, "mean_absolute_difference_as_percent_of_the_mean_size": 5.2, "mean_absolute_difference_in_changes_between_members_as_percent_of_their_mean_size": null}, "LC-ωPBE-D3(BJ) against ωB97M-V": {"on_each_member's_sign": {"agree": 6, "disagree": 0}, "on_each_pair's_order": {"agree": 5, "disagree": 0, "too_close_to_tell": 10}, "mean_difference": 2.05, "mean_absolute_difference_as_percent_of_the_mean_size": 4.4, "mean_absolute_difference_in_changes_between_members_as_percent_of_their_mean_size": null}, "ωB97M-V in C-PCM against ωB97M-V": {"on_each_member's_sign": {"agree": 6, "disagree": 0}, "on_each_pair's_order": {"agree": 5, "disagree": 0, "too_close_to_tell": 10}, "mean_difference": -2.72, "mean_absolute_difference_as_percent_of_the_mean_size": 6.9, "mean_absolute_difference_in_changes_between_members_as_percent_of_their_mean_size": null}, "CCSD(T) against ωB97M-V": {"on_each_member's_sign": {"agree": 2, "disagree": 0}, "on_each_pair's_order": {"agree": 1, "disagree": 0}, "mean_difference": 6.9, "mean_absolute_difference_as_percent_of_the_mean_size": 13.3, "mean_absolute_difference_in_changes_between_members_as_percent_of_their_mean_size": 11.1}}}, {"quantity": "the path's highest free energy above the separate reactants at 25 °C, in kJ/mol", "methods_and_checks": ["Each cluster is a free molecule, whose name gives the bond that breaks after a dash, or as atoms 1 and 2 of its SMILES, and one step's rate isn't a film's etch rate. The functionals' values are def2-TZVPD single points by PySCF 2.15.1, in SMD water unless another continuum is named, on B3LYP-D4's structures, which a learned potential proposed, and with B3LYP-D4's vibrations. Any CCSD(T) is Psi4 1.11's DLPNO, with MP2's correction to the basis limit and ωB97M-V's solvation. The separate reactants are the cluster alone, and the etchant with its waters, each at 1 mol/L but for water, which is pure. Every method's barrier is along the path whose top is the lowest found by ωB97M-V, though it may start from a minimum beside that path, and every method's highest free energy is on that same path, which needn't be the lowest by the other methods. These calculations missed their check against measurements. ωB97M-V's barriers are 13 kJ/mol (17%) off on average for molecules in water, and order 49 of 53 clearly different pairs rightly, but its differences are about as far off as the measured ones are large. Against films' etch rates it's 27 kJ/mol (30%) off for Si, Ge and their compounds, and 44 (54%) too low for metals' oxides. It orders only 24 of 35 clear pairs of films rightly, and wrongly makes nitride faster than silica in dilute HF, and Ge slower than Si in H₂O₂.", {"for": ["no further water molecules", "1 further water molecule"], "about": "The continuum alone hydrates a small ion too weakly, so with few waters the separate reactants lie too high, by tens of kJ/mol where there are none, and the levels above them are too low. The barrier can still be much higher, with so little water to carry a proton or hydrate the group that leaves."}, "Water's own path also runs in such a bath, so a barrier above water's doesn't mean that this etchant slows the step."], "members": [{"member": "no further water molecules", "ωB97M-V": -0.6, "PBE0-D3(BJ)": 0.4, "r²SCAN-D4": -7.4, "LC-ωPBE-D3(BJ)": 6.7, "CCSD(T)": 2.4, "ωB97M-V in C-PCM": -31.2}, {"member": "1 further water molecule", "ωB97M-V": 22.6, "PBE0-D3(BJ)": 24.9, "r²SCAN-D4": 16.6, "LC-ωPBE-D3(BJ)": 29.2, "ωB97M-V in C-PCM": 2.7}, {"member": "2 further water molecules", "ωB97M-V": 27.9, "PBE0-D3(BJ)": 31.7, "r²SCAN-D4": 24.8, "LC-ωPBE-D3(BJ)": 34.6, "ωB97M-V in C-PCM": 14.8}, {"member": "3 further water molecules", "ωB97M-V": 37.7, "PBE0-D3(BJ)": 41.6, "r²SCAN-D4": 31.5, "LC-ωPBE-D3(BJ)": 48.3, "CCSD(T)": 42.8, "ωB97M-V in C-PCM": 26.1}, {"member": "4 further water molecules", "ωB97M-V": 42.3, "PBE0-D3(BJ)": 41.9, "r²SCAN-D4": 35.5, "LC-ωPBE-D3(BJ)": 51.0, "ωB97M-V in C-PCM": 28.3}, {"member": "6 further water molecules", "ωB97M-V": 40.0, "PBE0-D3(BJ)": 39.7, "r²SCAN-D4": 33.2, "LC-ωPBE-D3(BJ)": 45.1, "ωB97M-V in C-PCM": 33.7}], "agreement": {"margin": 4.0, "all methods": {"on_each_member's_sign": {"agree": 4, "disagree": 1, "too_close_to_tell": 1}, "on_each_pair's_order": {"agree": 12, "disagree": 1, "too_close_to_tell": 2}}, "PBE0-D3(BJ) against ωB97M-V": {"on_each_member's_sign": {"agree": 5, "disagree": 0, "too_close_to_tell": 1}, "on_each_pair's_order": {"agree": 12, "disagree": 0, "too_close_to_tell": 3}, "mean_difference": 1.72, "mean_absolute_difference_as_percent_of_the_mean_size": 6.8, "mean_absolute_difference_in_changes_between_members_as_percent_of_their_mean_size": 12.7}, "r²SCAN-D4 against ωB97M-V": {"on_each_member's_sign": {"agree": 5, "disagree": 0, "too_close_to_tell": 1}, "on_each_pair's_order": {"agree": 12, "disagree": 0, "too_close_to_tell": 3}, "mean_difference": -5.95, "mean_absolute_difference_as_percent_of_the_mean_size": 20.9, "mean_absolute_difference_in_changes_between_members_as_percent_of_their_mean_size": 7.8}, "LC-ωPBE-D3(BJ) against ωB97M-V": {"on_each_member's_sign": {"agree": 5, "disagree": 0, "too_close_to_tell": 1}, "on_each_pair's_order": {"agree": 12, "disagree": 0, "too_close_to_tell": 3}, "mean_difference": 7.5, "mean_absolute_difference_as_percent_of_the_mean_size": 26.3, "mean_absolute_difference_in_changes_between_members_as_percent_of_their_mean_size": 12.4}, "ωB97M-V in C-PCM against ωB97M-V": {"on_each_member's_sign": {"agree": 4, "disagree": 0, "too_close_to_tell": 2}, "on_each_pair's_order": {"agree": 12, "disagree": 0, "too_close_to_tell": 3}, "mean_difference": -15.9, "mean_absolute_difference_as_percent_of_the_mean_size": 55.8, "mean_absolute_difference_in_changes_between_members_as_percent_of_their_mean_size": 53.3}, "CCSD(T) against ωB97M-V": {"on_each_member's_sign": {"agree": 1, "disagree": 0, "too_close_to_tell": 1}, "on_each_pair's_order": {"agree": 1, "disagree": 0}, "mean_difference": 4.05, "mean_absolute_difference_as_percent_of_the_mean_size": 21.1, "mean_absolute_difference_in_changes_between_members_as_percent_of_their_mean_size": 5.5}}}]}